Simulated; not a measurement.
{"material": "Fd-3m ZnRh₂O₄(100) on Fd-3m Si(100)", "family": "junctions of semiconductors and insulators", "design": {"substrate": "Si", "film": "ZnRh2O4", "fit": 1}, "method": "One abrupt interface between two stoichiometric slabs in vacuum, at 0 K, with the film strained to the substrate. Indices are on the axes of each space group's standard setting. Each crystal was relaxed beforehand in r²SCAN+rVV10 in VASP. The learned potential PET-MAD ranked its faces and endings, and with D3 chose the arrangement, and but for magnetic metals and some other magnets set the film's thinning and inner displacements and each slab's far face, which DFT holds as they are. r²SCAN+rVV10 in our DFT code (PAW, 480 eV, dipole correction) relaxed up to 6 Å on each side of the interface, and the same atoms of each slab alone, for up to three pairs of endings. The values are those of the pair with the highest work of separation less the cost of its two cuts, which is the potential's less what the bare slabs gain in DFT. Band edges are those of the unstrained bulk crystals in HSE06, plus any spin–orbit shift from r²SCAN in VASP, lined up by the atoms' potentials in each slab's middle, and followed to the interface along any field there.", "check_against_measurements": {"summary": "The valence offsets were compared with published measurements on 103 pairs, whatever face was measured, and the conduction offsets on 40, many of them derived from measured gaps. They were 0.91 and 0.93 eV off (root mean square). Half of the valence offsets were within 0.38 eV, but 19 missed by over 1 eV, and the worst by 3.9 eV. Sorted afterwards, those with a face that is said to be made neutral by a partly filled plane, or with a warning of a field, did no better than predicting no change, and those with a gap of over 6 eV were about 1.2 eV off. The work and the dipole are unchecked. About a fifth of the library was added after this comparison: most of its magnets, ordered alloys and semimetals, every crystal of over 24 atoms, and those with Pr, Nd or a noble gas.", "properties": {"valence offset": {"bar": "missed, with a mean error in a change of 0.92 eV, against a bar of 0.35 and 1.76 for predicting no change", "least_change_taken_as_resolved": "0.95 eV"}, "conduction offset": {"bar": "missed, with a mean error in a change of 0.70 eV, against a bar of 0.35 and 1.42 for predicting no change", "least_change_taken_as_resolved": "0.95 eV"}}}, "known_limit": "Our DFT code often warns that a k-mesh, which is shifted off Γ, lacks the crystal's symmetry. For 107 bulk crystals with that warning, the HSE06 gaps were within 0.1 eV of VASP's. Its effect on the slabs is untested.", "warnings": ["Nothing tests how far the two crystals would react in time, or whether this interface could be grown. Other faces, endings or oxygen contents can give very different values."], "caution": "Some of these results are doubtful; see the notes after them.", "substrate": {"formula": "Si", "space_group": "Fd-3m", "lattice_lengths_A": [5.431, 5.431, 5.431], "face": "(100)", "cells_in_the_ending": 1, "outer_planes_before_relaxing": "Si, Si at 1.4 Å, Si at 2.7 Å", "hse06_gap_eV": 1.12, "r2scan_rvv10_gap_without_spin_orbit_coupling_eV": 0.72, "spin_orbit_coupling_included": false, "bare_ionisation_energy_eV": 5.25, "bare_electron_affinity_eV": 4.13}, "film": {"formula": "ZnRh2O4", "space_group": "Fd-3m", "lattice_lengths_A": [8.506, 8.506, 8.506], "face": "(100)", "cells_in_the_ending": 1, "outer_planes_before_relaxing": "RhO₂, Zn at 1.1 Å, Rh₂O₄ at 2.2 Å (the cut goes through a plane of Rh₂O₄, and leaves it partly filled, with RhO₂)", "on_the_relaxed_bare_face": "each element's outermost atom lies at a depth of 0.0 Å for O, 0.3 Å for Rh and 1.4 Å for Zn", "note": "The lattice lengths are the unstrained crystal's, and the bare levels the strained film's.", "hse06_gap_eV": 2.93, "r2scan_rvv10_gap_without_spin_orbit_coupling_eV": 1.38, "spin_orbit_coupling_included": true, "bare_ionisation_energy_eV": 6.64, "bare_electron_affinity_eV": 3.71}, "fit": "2 cells of ZnRh₂O₄(100) on 5 of Si(100), with [010] along [01-3], in 73.7 Å² and 249 atoms; the film is strained by +1.0% and +1.0% in the plane and −1.2% along its normal", "values": {"valence_offset_eV": -1.47, "conduction_offset_eV": 0.35, "work_of_separation_J_per_m2": 3.85, "shortest_distance_across_A": 1.64, "interface_dipole_eV": -0.08, "alignment": "straddling (type I), with the lower conduction edge in Si and the higher valence edge in Si"}, "standard_errors": {"valence_offset_eV": 0.06, "conduction_offset_eV": 0.06, "interface_dipole_eV": 0.06}, "definitions": {"valence_offset_eV": "The film's valence edge less the substrate's.", "conduction_offset_eV": "The film's conduction edge less the substrate's.", "work_of_separation_J_per_m2": "The energy to part the interface into two relaxed slabs, with the film still strained.", "shortest_distance_across_A": "The shortest distance between an atom of the substrate and one of the film.", "interface_dipole_eV": "How far joining raises the film's levels against the substrate's, from where a common vacuum level puts them.", "standard_errors": "Rough allowances for tied endings, a field in a slab, charge in r²SCAN's bands or a semimetal's gap on the k-mesh. They aren't statistical, and leave out the method's own error."}, "search": ["the learned potential PET-MAD, with D3's dispersion, relaxed 32 placings, and has a work of separation of 4.01 J/m² for this one", "Si ends, before relaxing and in one cell of its face, in Si, Si at 1.4 Å, Si at 2.7 Å", "ZnRh₂O₄ ends, before relaxing and in one cell of its face, in RhO₂, Zn at 1.1 Å, Rh₂O₄ at 2.2 Å (the cut goes through a plane of Rh₂O₄, and leaves it partly filled, with RhO₂)", "the far face of Si, away from the interface, is capped with hydrogen, which the count of atoms includes"], "other_endings": [], "bonding": "shortest distance across 1.64 Å (O–Si, the film's atom first); contacts within 1.17 times their covalent radii and 0.7 Å of both atoms' shortest: O–Si 10.8 per nm² at 1.64–1.81 Å, Rh–Si 8.1 per nm² at 2.22–2.45 Å", "structure": {"cell_A": [[3.84, 7.681, 0.0], [-7.681, 3.84, 0.0], [0.0, 0.0, 60.48]], "symbols": "Si Si Si Si Si Si Si Si Si Si Si Si Si Si Si Si Si H H Si Si Si Si Si Si Si Si Si Si Si Si Si Si Si Si Si H H Si Si Si Si Si Si Si Si Si Si Si Si Si Si Si Si Si H H Si Si Si Si Si Si Si Si Si Si Si Si Si Si Si Si Si H H Si Si Si Si Si Si Si Si Si Si Si Si Si Si Si Si Si H H O Rh O Zn O O Rh Rh O O Zn O O Rh Rh O O Zn O O Rh Rh O O Zn O O Rh Rh O O Zn O O Rh Rh O O Zn O O Rh Rh O O Zn O O Rh Rh O O Zn O O Rh Rh O O Zn O O Rh Rh O O Zn O O Rh Rh O O Zn O Rh O O Rh O Zn O O Rh Rh O O Zn O O Rh Rh O O Zn O O Rh Rh O O Zn O O Rh Rh O O Zn O O Rh Rh O O Zn O O Rh Rh O O Zn O O Rh Rh O O Zn O O Rh Rh O O Zn O O Rh Rh O O Zn O O Rh Rh O O Zn O Rh O", "substrate_atoms": 95, "positions_from_the_learned_potential_A": [[-1.92, 6.06, 7.97], [-3.84, 5.74, 9.26], [-3.84, 3.82, 10.62], [-1.92, 3.84, 11.98], [-1.92, 5.76, 13.33], [-3.84, 5.76, 14.69], [-3.84, 3.84, 16.05], [-1.92, 3.84, 17.4], [-1.92, 5.76, 18.76], [-3.84, 5.76, 20.12], [-3.84, 3.84, 21.48], [-1.92, 3.84, 22.83], [-1.92, 5.76, 24.19], [-3.85, 5.77, 25.58], [-3.82, 3.75, 26.83], [-1.97, 3.29, 28.24], [-2.28, 5.47, 29.1], [-1.93, 7.53, 7.75], [-1.92, 5.5, 6.6], [-1.92, 9.9, 7.97], [-3.84, 9.58, 9.26], [-3.84, 7.66, 10.62], [-1.92, 7.68, 11.98], [-1.92, 9.6, 13.33], [-3.84, 9.6, 14.69], [-3.84, 7.68, 16.05], [-1.92, 7.68, 17.4], [-1.92, 9.6, 18.76], [-3.84, 9.6, 20.12], [-3.84, 7.68, 21.48], [-1.92, 7.68, 22.83], [-1.92, 9.6, 24.19], [-3.87, 9.64, 25.53], [-3.9, 7.76, 26.91], [-1.89, 7.59, 28.11], [-1.98, 9.47, 29.51], [-5.77, 3.69, 7.75], [-1.92, 9.34, 6.6], [-5.76, 6.06, 7.97], [-0.0, 1.9, 9.26], [-3.84, 11.5, 10.62], [-5.76, 3.84, 11.98], [-5.76, 5.76, 13.33], [0.0, 1.92, 14.69], [0.0, 0.0, 16.05], [-5.76, 3.84, 17.4], [-5.76, 5.76, 18.76], [0.0, 1.92, 20.12], [-7.68, 3.84, 21.48], [-5.76, 3.84, 22.83], [-5.76, 5.76, 24.19], [0.02, 1.96, 25.56], [3.74, 7.72, 26.89], [-5.81, 3.68, 28.07], [-5.47, 5.67, 29.18], [-5.77, 7.53, 7.75], [-5.76, 5.5, 6.6], [1.92, 6.06, 7.97], [-0.0, 5.74, 9.26], [0.0, 3.82, 10.62], [1.92, 3.84, 11.98], [1.92, 5.76, 13.33], [0.0, 5.76, 14.69], [-0.0, 3.84, 16.05], [1.92, 3.84, 17.4], [1.92, 5.76, 18.76], [0.0, 5.76, 20.12], [0.0, 3.84, 21.48], [-5.76, 7.68, 22.83], [1.92, 5.76, 24.19], [0.01, 5.75, 25.6], [0.02, 3.83, 27.01], [1.95, 4.04, 28.47], [2.56, 5.7, 30.49], [1.91, 7.53, 7.75], [1.92, 5.5, 6.6], [-1.92, 2.22, 7.97], [-0.0, 9.58, 9.26], [0.0, 7.66, 10.62], [1.92, 7.68, 11.98], [-1.92, 1.92, 13.33], [-3.84, 1.92, 14.69], [-0.0, 7.68, 16.05], [1.92, 7.68, 17.4], [-1.92, 1.92, 18.76], [-3.84, 1.92, 20.12], [0.0, 7.68, 21.48], [1.92, 7.68, 22.83], [-1.92, 1.92, 24.19], [0.0, 9.54, 25.49], [0.12, 7.69, 26.94], [1.97, 8.07, 28.47], [-3.22, 3.33, 30.82], [-1.93, 3.69, 7.75], [-1.92, 1.66, 6.6], [-3.01, 3.48, 53.88], [-2.29, 5.14, 53.54], [-1.77, 6.89, 53.45], [-3.17, 2.34, 52.44], [0.13, 6.3, 51.51], [3.31, 7.35, 51.55], [-1.6, 7.3, 51.59], [-2.6, 10.24, 51.54], [-1.47, 2.58, 51.46], [-0.8, 9.22, 51.52], [-4.11, 4.9, 50.47], [-2.46, 10.06, 49.48], [-1.6, 7.48, 49.49], [-0.6, 9.25, 49.45], [-1.55, 2.53, 49.44], [1.28, 8.44, 49.38], [-3.43, 3.36, 49.39], [-6.83, 3.99, 48.4], [-1.68, 2.49, 47.41], [-0.45, 9.29, 47.41], [-3.47, 3.49, 47.35], [1.33, 8.29, 47.35], [-5.26, 4.49, 47.29], [-2.64, 5.37, 47.29], [-2.03, 8.77, 46.3], [1.37, 8.16, 45.3], [-3.51, 3.62, 45.31], [-2.51, 5.41, 45.25], [-5.39, 4.45, 45.25], [-2.55, 10.34, 45.19], [-1.51, 7.2, 45.19], [-2.99, 2.05, 44.19], [0.24, 6.33, 43.2], [3.39, 7.37, 43.2], [-1.55, 7.33, 43.14], [-2.51, 10.21, 43.14], [-1.42, 2.57, 43.08], [-0.72, 9.21, 43.08], [-3.95, 4.93, 42.09], [-2.47, 10.08, 41.1], [-1.59, 7.46, 41.1], [-0.59, 9.25, 41.04], [-1.55, 2.53, 41.04], [1.29, 8.42, 40.98], [-3.43, 3.36, 40.98], [-6.83, 3.97, 39.99], [-1.68, 2.49, 39.0], [-0.45, 9.29, 39.0], [-3.47, 3.49, 38.94], [1.33, 8.29, 38.94], [-5.26, 4.49, 38.88], [-2.64, 5.37, 38.88], [-2.03, 8.77, 37.89], [1.37, 8.16, 36.9], [-3.51, 3.62, 36.9], [3.25, 7.33, 36.84], [-5.39, 4.45, 36.84], [-2.55, 10.34, 36.78], [-1.51, 7.2, 36.78], [-2.96, 2.08, 35.82], [0.25, 6.35, 34.78], [3.39, 7.4, 34.8], [-1.54, 7.36, 34.73], [-2.53, 10.22, 34.72], [-1.39, 2.61, 34.8], [-0.72, 9.24, 34.65], [-3.95, 4.99, 33.85], [-2.53, 10.16, 32.69], [-1.51, 7.55, 32.73], [-0.63, 9.35, 32.64], [-1.6, 2.6, 32.43], [1.22, 8.53, 32.63], [-3.51, 3.47, 32.53], [-7.25, 4.05, 31.6], [-0.66, 9.82, 30.53], [1.81, 7.79, 30.72], [-1.8, 5.73, 30.65], [-4.93, 9.24, 53.88], [3.47, 7.06, 53.54], [0.15, 1.13, 53.45], [-5.09, 8.1, 52.44], [-5.63, 4.38, 51.51], [-2.45, 5.43, 51.55], [0.32, 1.54, 51.59], [-0.68, 4.48, 51.54], [-3.39, 8.34, 51.46], [1.12, 3.46, 51.52], [1.65, 6.82, 50.47], [-0.54, 4.3, 49.48], [0.32, 1.72, 49.49], [1.32, 3.49, 49.45], [-3.47, 8.29, 49.44], [-4.48, 6.52, 49.38], [2.33, 5.28, 49.39], [-1.07, 5.91, 48.4], [-3.6, 8.25, 47.41], [1.47, 3.53, 47.41], [2.29, 5.41, 47.35], [-4.43, 6.37, 47.35], [0.5, 6.41, 47.29], [3.12, 7.29, 47.29], [-0.11, 3.01, 46.3], [-4.39, 6.24, 45.3], [2.25, 5.54, 45.31], [3.25, 7.33, 45.25], [0.37, 6.37, 45.25], [-0.63, 4.58, 45.19], [0.41, 1.44, 45.19], [-4.91, 7.81, 44.19], [-5.52, 4.41, 43.2], [-2.38, 5.45, 43.2], [0.37, 1.57, 43.14], [-0.59, 4.45, 43.14], [-3.34, 8.33, 43.08], [1.2, 3.45, 43.08], [1.81, 6.85, 42.09], [-0.55, 4.32, 41.1], [0.33, 1.7, 41.1], [1.33, 3.49, 41.04], [-3.47, 8.29, 41.04], [-4.47, 6.5, 40.98], [2.33, 5.28, 40.98], [-1.07, 5.89, 39.99], [-3.6, 8.25, 39.0], [1.47, 3.53, 39.0], [2.29, 5.41, 38.94], [-4.43, 6.37, 38.94], [0.5, 6.41, 38.88], [3.12, 7.29, 38.88], [-0.11, 3.01, 37.89], [-4.39, 6.24, 36.9], [2.25, 5.54, 36.9], [-2.51, 5.41, 36.84], [0.37, 6.37, 36.84], [-0.63, 4.58, 36.78], [0.41, 1.44, 36.78], [-4.9, 7.81, 35.78], [-5.54, 4.4, 34.8], [-2.33, 5.46, 34.81], [0.35, 1.61, 34.76], [-0.56, 4.45, 34.7], [-3.35, 8.32, 34.56], [1.24, 3.48, 34.56], [1.74, 7.13, 33.86], [-0.42, 4.31, 32.63], [0.21, 1.75, 32.79], [1.39, 3.35, 32.52], [-3.41, 8.29, 32.52], [-4.34, 6.48, 32.63], [2.38, 5.11, 32.1], [-0.28, 6.16, 31.73], [-5.96, 5.47, 30.76], [-3.85, 5.58, 30.79], [-3.41, 9.18, 30.36]], "relaxed_positions_A": [[-1.92, 6.06, 7.97], [-3.84, 5.74, 9.26], [-3.84, 3.82, 10.62], [-1.92, 3.84, 11.98], [-1.92, 5.76, 13.33], [-3.84, 5.76, 14.69], [-3.84, 3.84, 16.05], [-1.92, 3.84, 17.4], [-1.92, 5.76, 18.76], [-3.84, 5.76, 20.12], [-3.84, 3.84, 21.48], [-1.92, 3.84, 22.83], [-1.92, 5.76, 24.19], [-3.85, 5.77, 25.58], [-3.81, 3.74, 26.84], [-1.99, 3.29, 28.28], [-2.32, 5.49, 29.08], [-1.93, 7.53, 7.75], [-1.92, 5.5, 6.6], [-1.92, 9.9, 7.97], [-3.84, 9.58, 9.26], [-3.84, 7.66, 10.62], [-1.92, 7.68, 11.98], [-1.92, 9.6, 13.33], [-3.84, 9.6, 14.69], [-3.84, 7.68, 16.05], [-1.92, 7.68, 17.4], [-1.92, 9.6, 18.76], [-3.84, 9.6, 20.12], [-3.84, 7.68, 21.48], [-1.92, 7.68, 22.83], [-1.92, 9.6, 24.19], [-3.87, 9.64, 25.53], [-3.89, 7.76, 26.9], [-1.88, 7.6, 28.11], [-2.02, 9.46, 29.51], [-5.77, 3.69, 7.75], [-1.92, 9.34, 6.6], [-5.76, 6.06, 7.97], [-0.0, 1.9, 9.26], [-3.84, 11.5, 10.62], [-5.76, 3.84, 11.98], [-5.76, 5.76, 13.33], [0.0, 1.92, 14.69], [0.0, 0.0, 16.05], [-5.76, 3.84, 17.4], [-5.76, 5.76, 18.76], [0.0, 1.92, 20.12], [-7.68, 3.84, 21.48], [-5.76, 3.84, 22.83], [-5.76, 5.76, 24.19], [0.03, 1.96, 25.56], [3.72, 7.72, 26.9], [-5.82, 3.68, 28.07], [-5.5, 5.69, 29.17], [-5.77, 7.53, 7.75], [-5.76, 5.5, 6.6], [1.92, 6.06, 7.97], [-0.0, 5.74, 9.26], [0.0, 3.82, 10.62], [1.92, 3.84, 11.98], [1.92, 5.76, 13.33], [0.0, 5.76, 14.69], [0.0, 3.84, 16.05], [1.92, 3.84, 17.4], [1.92, 5.76, 18.76], [0.0, 5.76, 20.12], [0.0, 3.84, 21.48], [-5.76, 7.68, 22.83], [1.92, 5.76, 24.19], [0.02, 5.76, 25.61], [-0.0, 3.84, 27.02], [1.95, 4.04, 28.45], [2.49, 5.68, 30.44], [1.91, 7.53, 7.75], [1.92, 5.5, 6.6], [-1.92, 2.22, 7.97], [-0.0, 9.58, 9.26], [0.0, 7.66, 10.62], [1.92, 7.68, 11.98], [-1.92, 1.92, 13.33], [-3.84, 1.92, 14.69], [0.0, 7.68, 16.05], [1.92, 7.68, 17.4], [-1.92, 1.92, 18.76], [-3.84, 1.92, 20.12], [0.0, 7.68, 21.48], [1.92, 7.68, 22.83], [-1.92, 1.92, 24.19], [0.0, 9.54, 25.49], [0.14, 7.71, 26.96], [2.0, 8.23, 28.47], [-3.22, 3.32, 30.71], [-1.93, 3.69, 7.75], [-1.92, 1.66, 6.6], [-3.02, 3.48, 53.82], [-2.3, 5.13, 53.48], [-1.78, 6.89, 53.39], [-3.18, 2.34, 52.38], [0.13, 6.3, 51.45], [3.31, 7.34, 51.5], [-1.61, 7.29, 51.53], [-2.61, 10.24, 51.48], [-1.48, 2.57, 51.4], [-0.8, 9.21, 51.46], [-4.12, 4.9, 50.41], [-2.46, 10.06, 49.42], [-1.6, 7.48, 49.43], [-0.61, 9.25, 49.39], [-1.56, 2.53, 49.38], [1.27, 8.43, 49.32], [-3.44, 3.36, 49.33], [-6.84, 3.98, 48.34], [-1.69, 2.49, 47.35], [-0.46, 9.29, 47.35], [-3.47, 3.49, 47.29], [1.33, 8.29, 47.29], [-5.26, 4.49, 47.23], [-2.65, 5.37, 47.23], [-2.03, 8.77, 46.24], [1.36, 8.16, 45.24], [-3.51, 3.62, 45.25], [-2.51, 5.41, 45.19], [-5.4, 4.45, 45.19], [-2.55, 10.34, 45.13], [-1.52, 7.2, 45.13], [-2.99, 2.05, 44.14], [0.23, 6.33, 43.15], [3.38, 7.37, 43.15], [-1.55, 7.33, 43.08], [-2.51, 10.21, 43.08], [-1.42, 2.57, 43.03], [-0.73, 9.21, 43.03], [-3.95, 4.93, 42.03], [-2.48, 10.08, 41.04], [-1.59, 7.46, 41.04], [-0.59, 9.25, 40.98], [-1.55, 2.53, 40.98], [1.29, 8.42, 40.92], [-3.44, 3.36, 40.92], [-6.83, 3.97, 39.93], [-1.69, 2.49, 38.94], [-0.46, 9.29, 38.94], [-3.47, 3.49, 38.88], [1.33, 8.29, 38.88], [-5.26, 4.49, 38.82], [-2.65, 5.37, 38.82], [-2.03, 8.77, 37.83], [1.36, 8.16, 36.84], [-3.51, 3.62, 36.84], [3.25, 7.33, 36.78], [-5.4, 4.45, 36.78], [-2.55, 10.34, 36.72], [-1.52, 7.2, 36.72], [-2.97, 2.06, 35.74], [0.26, 6.34, 34.72], [3.36, 7.39, 34.73], [-1.54, 7.35, 34.68], [-2.54, 10.22, 34.66], [-1.41, 2.62, 34.71], [-0.74, 9.23, 34.61], [-3.95, 4.96, 33.78], [-2.55, 10.17, 32.62], [-1.52, 7.54, 32.69], [-0.65, 9.33, 32.6], [-1.64, 2.59, 32.44], [1.2, 8.53, 32.63], [-3.52, 3.45, 32.46], [-7.3, 4.06, 31.5], [-0.68, 9.75, 30.52], [1.73, 7.75, 30.72], [-1.86, 5.74, 30.64], [-4.94, 9.24, 53.82], [3.46, 7.05, 53.48], [0.14, 1.13, 53.39], [-5.1, 8.1, 52.38], [-5.63, 4.38, 51.45], [-2.45, 5.42, 51.5], [0.31, 1.53, 51.53], [-0.69, 4.48, 51.48], [-3.4, 8.33, 51.4], [1.12, 3.45, 51.46], [1.64, 6.82, 50.41], [-0.54, 4.3, 49.42], [0.32, 1.71, 49.43], [1.31, 3.49, 49.39], [-3.48, 8.29, 49.38], [-4.49, 6.51, 49.32], [2.32, 5.28, 49.33], [-1.08, 5.9, 48.34], [-3.61, 8.25, 47.35], [1.46, 3.53, 47.35], [2.29, 5.41, 47.29], [-4.43, 6.37, 47.29], [0.5, 6.41, 47.23], [3.11, 7.29, 47.23], [-0.11, 3.01, 46.24], [-4.4, 6.24, 45.24], [2.25, 5.54, 45.25], [3.25, 7.33, 45.19], [0.37, 6.37, 45.19], [-0.63, 4.58, 45.13], [0.4, 1.44, 45.13], [-4.91, 7.81, 44.14], [-5.53, 4.41, 43.15], [-2.38, 5.45, 43.15], [0.37, 1.57, 43.08], [-0.59, 4.45, 43.08], [-3.34, 8.33, 43.03], [1.19, 3.45, 43.03], [1.81, 6.85, 42.03], [-0.56, 4.32, 41.04], [0.33, 1.7, 41.04], [1.33, 3.49, 40.98], [-3.48, 8.29, 40.98], [-4.47, 6.5, 40.92], [2.33, 5.28, 40.92], [-1.07, 5.89, 39.93], [-3.61, 8.25, 38.94], [1.46, 3.53, 38.94], [2.29, 5.41, 38.88], [-4.43, 6.37, 38.88], [0.5, 6.41, 38.82], [3.11, 7.29, 38.82], [-0.11, 3.01, 37.83], [-4.4, 6.24, 36.84], [2.25, 5.54, 36.84], [-2.51, 5.41, 36.78], [0.37, 6.37, 36.78], [-0.63, 4.58, 36.72], [0.4, 1.44, 36.72], [-4.91, 7.81, 35.72], [-5.55, 4.4, 34.75], [-2.34, 5.46, 34.75], [0.33, 1.6, 34.7], [-0.56, 4.45, 34.64], [-3.36, 8.32, 34.54], [1.23, 3.49, 34.53], [1.79, 6.94, 33.64], [-0.43, 4.31, 32.6], [0.18, 1.73, 32.73], [1.38, 3.32, 32.49], [-3.42, 8.3, 32.49], [-4.36, 6.48, 32.64], [2.37, 5.16, 32.13], [-0.31, 6.15, 31.69], [-6.04, 5.53, 30.74], [-3.92, 5.58, 30.78], [-3.46, 9.17, 30.37]], "largest_force_eV_per_A": 0.066}, "notes_on_the_results": {"warnings": ["The slab of ZnRh₂O₄ carries a field, by which its levels are put 0.37 eV lower at the interface than in its middle. The values are less sure for that.", "Alone, the slab of ZnRh₂O₄ has states deep in its gap, as a face that isn't fully reconstructed does. Its bare levels, the dipole and the work may therefore be far from a real surface's, and so may the line-up where the crystals hardly bond.", "The joined cell has next to no gap in r²SCAN, so the offsets depend on how the states there are filled.", "The joined cell has rearranged, moving an atom of Si in Si by 2.2 Å and an atom of O in ZnRh₂O₄ by 2.3 Å, and another search could end elsewhere.", "The crystals have begun to react or mix, and the values include that. These atoms have lost at least half of their shortest bonds to their own crystal, and are bonded to the other: 1 Si of Si (from Si to O), 1 O of ZnRh₂O₄ (from Rh to Si), 1 Rh of ZnRh₂O₄ (from O to Si) and 1 O of ZnRh₂O₄ (from Zn to Si)."]}, "run_times": ["structure search with the learned potential PET-MAD and D3 (249 atoms): 939 s on 16 vCPUs (AMD EPYC).", "r²SCAN+rVV10 potentials and edges of a bulk crystal in our DFT code, 2 runs (2 to 14 atoms): 5 to 10 s each on 16 vCPUs (AMD EPYC, Intel Xeon).", "HSE06 band edges of a bulk crystal in our DFT code, 2 runs (2 to 14 atoms): 6 to 31 s each on 16 vCPUs (Intel Xeon).", "r²SCAN+rVV10 relaxation of a slab in our DFT code, 3 runs (95 to 249 atoms): 124 to 948 s each on 16 vCPUs (AMD EPYC).", "r²SCAN+rVV10 single point of a slab in our DFT code (249 atoms): 285 s on 60 vCPUs (AMD EPYC).", "r²SCAN+rVV10 single point of a slab in our DFT code, 2 runs (95 to 154 atoms): 51 to 195 s each on 16 vCPUs (AMD EPYC, Intel Xeon)."]}